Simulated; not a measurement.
{"formula": "La2RuRh3Si4", "space_group": "P-4m2", "property": "Bader charges", "method": {"name": "r²SCAN, with Bader's analysis of the density", "program": "our DFT code", "known_error": "In our tests on over 100 crystals, our DFT code's and VASP's mean charges of an element differed by 0.01 e in the median, and by about 0.3 e at most, in perchlorates, where our DFT code's match a calculation with all the electrons."}, "notes": ["Sites are numbered by element in the order of the structure's list, and are given only where an element's atoms differ by 0.05 e or more.", "A Bader charge is not an oxidation state: in a salt it's usually smaller, and in an alloy it also counts how the atoms share the space.", "Our own script averages the atoms' charges, and gives any maximum of the density on a bond between two like atoms of a non-metal or metalloid to those atoms.", "Electrons between the atoms, as in an electride, count as an atom's unless the density has a maximum there."], "structure": {"cell": {"a": 4.151, "c": 10.26}, "sites": [["La", "2g", 0, 0.5, 0.2472], ["Ru", "1a", 0, 0, 0], ["Rh", "1b", 0.5, 0.5, 0], ["Rh", "1c", 0.5, 0.5, 0.5], ["Rh", "1d", 0, 0, 0.5], ["Si", "2g", 0, 0.5, 0.6196], ["Si", "2g", 0, 0.5, 0.8858]], "relaxed_in": "r²SCAN", "starting_structure": "a guess, made by putting other elements into another crystal's structure, and relaxing or resizing it with learned potentials"}, "values": {"mean_charges_e": {"La": 1.58, "Ru": -0.95, "Rh": -0.99, "Si": 0.19}, "charges_of_unlike_sites_e": {"Rh1": -1.06, "Rh2": -0.96, "Rh3": -0.96}, "mean_basin_volumes_Å3": {"La": 20.3, "Ru": 19.1, "Rh": 19.1, "Si": 15.0}}, "ground_state": {"method": "r²SCAN", "program": "our DFT code", "energy_above_hull_meV_per_atom": 0, "magnetic_order": "none"}, "run_times": {"this_property": ["Our DFT code, r²SCAN single point with Bader charges (10 atoms, 486 k-points): 52 s on 4 vCPUs (AMD EPYC)."]}}